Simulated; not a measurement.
{"property": "local vibrational modes of a defect", "host": "silicon", "formula": "Si", "defect": "Zn on a site of Si paired with an interstitial F", "symbol": "Zn_Si–F_i", "charge": "0", "space_group_of_the_host": "Fd-3m", "series": ["Local modes of an interstitial F paired with another defect, in silicon", "Local modes of Zn_Si–F_i in silicon, by charge", "Local modes of Zn_Si–F_i(0) across hosts"], "method": "Every value is calculated by DFT, and not measured, in the plane-wave PAW program VASP 6.6.1, and is in the meta-GGA r²SCAN unless it's under another method's name. The cell has 216 sites, on the lattice of r²SCAN in our DFT code, with one mean-value k-point, a cutoff of 500 eV and the PAW files F_GW_new, Si and Zn_GW. Each run began with a rough one in PBEsol. The form and spin that it starts from were the lowest at this charge in HSE06, in a search of many sites, shapes and spins in our DFT code, on an earlier build, in which this charge is stable for some Fermi levels. That leaves out states whose carrier spreads into the host's bands. Such a search misses a lower form in about 4% of cases. r²SCAN relaxed that start, and moved the light atom (F#1) by ±0.02 Å along three axes. The other force constants began as the perfect supercell's in r²SCAN, with guessed springs for new bonds. Those that a local mode needs were then calculated, by further moves along it, until at least 95% of it lay along calculated moves. That analysis is by our own code. To compare methods, r²SCAN, the screened hybrid HSE06 and the GGAs PBEsol and RPBE were each set to relax the defect in a cell of 64 sites with one k-point, and to move it there along the highest of those modes, up to three (only the highest of a degenerate set), allowing for a small change in their shape. All keep that one lattice. Each method's own would change its values. There is no dispersion term, spin–orbit coupling, temperature or zero-point expansion of the lattice.", "lab_check": "For modes of heavier atoms, r²SCAN passed a check against 45 measured lines in semiconductors, with none in an oxide. It found no mode for one. Its harmonic values of the rest were 2.0% off on average and 9% at worst, and its changes between defects in one host were 8% off, with the right sign in 269 of the 270 that were over 3%. HSE06 was about 2% off, and PBEsol and RPBE 3 to 4% too low. Over both H and heavier atoms, 45 isotope shifts were 4.6% off. Most of the measured lines were read in abstracts, reviews and tables, and no mode in a gap of the host's bands was among them.", "known_error": "In four defects in silicon, a 2×2×2 k-mesh changed the local modes in this cell by at most 1.3%. But it changed the two of H beside Pt by 6% and 25%, and H beside Ag didn't converge on it, so a defect with a deep level and a soft bond can be much further off. Harder PAW files at 950 eV changed 115 defects' modes by 0.5% on average and 7% at most. Moving every atom changed three defects' by at most 0.2%. A mode near a band's edge can count as local in one cell and not in another, and one can be missed if it's weakly localised, above all in a gap, or if it lies mostly on a displaced neighbour. Under 1,000 cm⁻¹ HSE06's values, which come from its forces, are now and then rough. ", "definitions": "A local mode here lies outside the perfect crystal's phonon bands (over 1% above their top, or in a gap and 2.5% clear of them), and has at least 30% of its kinetic energy on the light atoms and their neighbours. The defect's other atoms may have modes of their own, which are given apart, and only where they were calculated and lie over 2% above the bands. The point group is that of the atoms within about 3 Å of the defect, to 0.05 Å. Modes that it makes degenerate are given as one, at their mean, since the cell's shape and its k-points can split them, and can lower the point group too. Wavenumbers are harmonic unless they're called anharmonic, and are for each element's commonest isotope. Whether a mode shows in infrared absorption or Raman scattering isn't calculated. A light atom's force constants and own wavenumbers are with every other atom held, along its three principal axes, and aren't lines of a spectrum. Its quartiles are those of the wavenumbers among which its kinetic energy along that axis is shared once all atoms move. Inside the host's bands these are rough, since they rest mostly on the perfect crystal's force constants, and are no sharp lines. A small v is a vacancy.", "structure_in_r²SCAN": {"shape": "One Zn lies 0.79 Å from a 4-fold site of Si, with 1 F at 2.06 Å and 3 Si at 2.30 to 2.44 Å. One F lies between the sites, with 1 Si at 1.64 Å and 1 Zn at 2.06 Å. Those two atoms are 2.06 Å apart.", "point_group": "Cs", "atoms_Å": {"F#1": "0.000 0.000 0.000", "Si#2": "0.613 1.074 1.079", "Zn#3": "-1.571 -0.961 -0.930"}, "largest_force_left_eV/Å": 0.006}, "electrons_in_r²SCAN": {"net_spin_μB": 1, "moments_in_the_atoms'_spheres_μB": {"Zn#3": 0.07}, "least_gap_within_one_spin_at_the_k_point_eV": 0.36, "energies_of_other_net_spins_above_it_unrelaxed_with_64_sites_and_one_k_point_eV": {"3 μB": 1.35}}, "top_of_the_host's_phonon_bands_in_r²SCAN": "519 cm⁻¹, from the force constants of a perfect cell of 216 sites.", "local_modes": [{"r²SCAN_wavenumber_cm⁻¹": 763, "degeneracy": 1, "lies": "47% above the host's phonon bands", "motion": "It mainly stretches Si#2–F#1.", "shares_of_its_kinetic_energy": {"F#1": 0.64, "Si#2": 0.36}, "moves_for_a_longest_of_1": {"F#1": "-0.44 -0.63 -0.63", "Si#2": "0.22 0.41 0.41"}, "changes_of_bonds_with_those_moves": {"F#1–Si#2": 1.61, "F#1–Zn#3": -0.93}, "direction_of_F#1's_move": "9° from a ⟨111⟩ direction", "isotopes_in_r²SCAN": [{"change": "³⁰Si in place of ²⁸Si at Si#2", "wavenumber_cm⁻¹": 754, "shift_cm⁻¹": -9.1}], "by_method_with_64_sites_and_one_k_point_cm⁻¹": {"r²SCAN": 751, "HSE06": 760, "PBEsol": 705, "RPBE": 707}, "methods'_range_as_%_of_their_mean": 7.5}], "light_atoms_in_r²SCAN": [{"atom": "F#1", "neighbours_Å": {"Si#2": 1.642, "Zn#3": 2.063}, "angle_between_them_°": 152, "principal_axes": [{"axis": "-0.47 -0.62 -0.62", "force_constant_eV/Å²": 28.0, "own_wavenumber_cm⁻¹": 633, "quartiles_cm⁻¹": [320, 760, 760]}, {"axis": "-0.87 0.25 0.41", "force_constant_eV/Å²": 1.84, "own_wavenumber_cm⁻¹": 162, "quartiles_cm⁻¹": [70, 110, 180]}, {"axis": "0.10 -0.74 0.66", "force_constant_eV/Å²": 0.99, "own_wavenumber_cm⁻¹": 119, "quartiles_cm⁻¹": [50, 50, 130]}]}], "bonds_by_method_with_64_sites_and_one_k_point_Å": {"F#1–Si#2": {"r²SCAN": 1.647, "HSE06": 1.642, "PBEsol": 1.666, "RPBE": 1.668}}, "host_crystal": {"primitive_cell_Å": ["0.0000 2.7221 -2.7221", "-2.7221 -2.7221 0.0000", "0.0000 2.7221 2.7221"], "supercell_matrices": {"216 sites": [[-3, -6, -3], [-3, 0, 3], [-3, 0, -3]], "64 sites": [[-2, -4, -2], [-2, 0, 2], [-2, 0, -2]]}}, "run_times": ["r²SCAN relaxation, force constants and local modes, in VASP, in the main cell (217 atoms): 6,574 s on 32 vCPUs (AMD EPYC).", "r²SCAN relaxation and displacements, in VASP, in the small cell (65 atoms): 1,065 s on 16 vCPUs (AMD EPYC).", "HSE06 relaxation and displacements, in VASP, in the small cell (65 atoms): 583 s on 32 vCPUs (Intel Xeon).", "PBEsol relaxation and displacements, in VASP, in the small cell (65 atoms): 232 s on 16 vCPUs (Intel Xeon).", "RPBE relaxation and displacements, in VASP, in the small cell (65 atoms): 285 s on 16 vCPUs (AMD EPYC).", "r²SCAN single point at another spin, in VASP, in the small cell (65 atoms): 66 s on 16 vCPUs (AMD EPYC)."]}